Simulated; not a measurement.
{"formula": "La5InSn2", "space_group": "I4/mcm", "property": "orbital make-up of the electronic states", "method": {"name": "r²SCAN, with Löwdin's projections of the states", "program": "our DFT code", "known_error": "In our tests on 61 crystals, our DFT code and VASP agreed within 0.05 eV on a centre and 1 point on a share nine times in ten, but another choice of orbitals often changes a share by 10 to 60% of itself, and typically moves a centre by 0.1 eV, or by 0.3 for an early metal's d and 0.7 for a metal's p."}, "notes": ["Our DFT code projects the states on free atoms' orbitals, made orthogonal by Löwdin's method, and our own script averages over energy, so counts and shares are approximate.", "A shell's centre is the mean energy of the middle 80% of its filled states, over all its element's atoms, and its marks are the means around their 10% and 90% points. Its count includes its share of the bonds, so a formally empty shell has one too.", "Energies are from the Fermi level, and states are counted down to −12 eV, or −17 for La 5d, In 5s, In 5p, Sn 5s and Sn 5p. A shell may have gaps between its marks, so its centre is a mean and needn't be a level. Weight in a distant band can pull a mark far out, and the centre too.", "Densities of states are of both spins, and are converged to about 5%, except beside narrow peaks and in dips. Those at the Fermi level are averaged over about 0.1 eV, so beside a steep edge they take in its tail.", "The rest of the states lies in shells that aren't named, such as most elements' outer s, or in no orbital, as between the atoms. Most metals' empty p shells aren't projected on, so their neighbours' counts and shares take in part of that weight.", "The d shell of La is wide enough to take in part of the neighbours' states, so its weight in the filled states and at the Fermi level can be too high.", "The f shell of La is empty in the free atom, so its count is mixed in from other states, and its weight in the filled states and at the Fermi level depends much on the projection.", "These states are calculated without spin–orbit coupling, which would split In 5p and Sn 5p.", "The remaining notes are on the crystal's structure and ground state.", "r²SCAN can give a metal moments that are too large, or that the real one lacks, and can choose the wrong order."], "caution": "The crystal's structure or ground state is in some doubt; see the notes after the results.", "structure": {"cell": {"a": 12.853, "c": 6.41}, "sites": [["La", "4b", 0, 0.5, 0.25], ["La", "16k", 0.0864, 0.2191, 0], ["In", "4a", 0, 0, 0.25], ["Sn", "8h", 0.1598, 0.6598, 0]], "relaxed_in": "r²SCAN", "starting_structure": "a guess, made by putting other elements into another crystal's structure, and relaxing or resizing it with learned potentials"}, "values": {"filled_shells": {"La 5d": {"electrons_per_atom": 2.1, "centre_eV": -1.47, "lower_mark_eV": -4.7, "upper_mark_eV": -0.3}, "La 4f": {"electrons_per_atom": 0.1, "centre_eV": -1.06, "lower_mark_eV": -2.9, "upper_mark_eV": -0.2}, "In 5s": {"electrons_per_atom": 1.1, "centre_eV": -5.27, "lower_mark_eV": -6.2, "upper_mark_eV": -3.0}, "In 5p": {"electrons_per_atom": 2.2, "centre_eV": -1.31, "lower_mark_eV": -3.9, "upper_mark_eV": -0.5}, "Sn 5s": {"electrons_per_atom": 1.4, "centre_eV": -7.07, "lower_mark_eV": -7.4, "upper_mark_eV": -6.5}, "Sn 5p": {"electrons_per_atom": 3.0, "centre_eV": -1.77, "lower_mark_eV": -2.7, "upper_mark_eV": -0.8}}, "states_at_the_fermi_level_per_eV_per_atom": 0.64, "mean_states_per_eV_per_atom_in_ranges_from_the_fermi_level": {"−1.5 to 0 eV": 0.88, "−0.3 to 0 eV": 0.66, "0 to 0.3 eV": 1.13, "0 to 1.5 eV": 1.41}, "shares_at_the_fermi_level_percent": {"La 5d": 77, "La 4f": 7, "In 5p": 5, "Sn 5p": 5, "the rest": 6}, "states_at_the_fermi_level_per_eV_per_atom_of_its_element": {"La 5d": 0.79, "La 4f": 0.068, "In 5s": 0.018, "In 5p": 0.28, "Sn 5s": 0.009, "Sn 5p": 0.12}}, "ground_state": {"method": "r²SCAN", "program": "our DFT code", "energy_above_hull_meV_per_atom": 0, "magnetic_order": "ferromagnetic", "kind_of_order_is_decided_in_this_method": false}, "notes_on_the_results": {"notes": ["Within 1.5 eV of the Fermi level the density of states, per eV and atom and averaged over about 0.1 eV, is highest (3.47) at the upper end of that range. Within 1.5 eV of the Fermi level it is lowest (0.64) at the Fermi level.", "The remaining notes are on the crystal's structure and ground state.", "Learned potentials relaxed some other structures of this formula and put them higher, and DFT didn't calculate them, so one may still be lower.", "The magnetic order is undecided, since the lowest states are too close to rank with confidence."]}, "run_times": {"this_property": ["Our DFT code, r²SCAN single point with density of states, 4 runs (16 atoms, 12×12×12 k-mesh for the density of states, spin-polarised): from 4.3 min (6×6×6 k-mesh) to 9.2 min (10×10×10 k-mesh) on 16 vCPUs (AMD EPYC), summing to 27 min."]}}